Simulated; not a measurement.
{"formula": "La3NiN", "space_group": "Pnma", "property": "plasma frequency and Fermi velocity", "method": {"name": "r²SCAN", "program": "The DFT code and BoltzTraP2 26.3.1", "known_error": "In our tests on 28 metals, its plasma frequencies missed the measured ones by 13% in the median and were mostly too high, most of all in the magnets Fe and FeSn, at 1.7 and 2.6 times the measured."}, "notes": ["BoltzTraP2 interpolated the bands from 1330 irreducible k-points. The sums over the Fermi surface are at 300 K, without spin–orbit coupling. The plasma frequency is Drude's, unscreened. All electrons are taken to have one mean free path λ, which isn't calculated. Correlations that make electrons heavier are left out."], "values": {"plasma_frequency_eV": 2.11, "rms_fermi_velocity_1e5_m_per_s": 2.37, "resistivity_times_mean_free_path_1e-16_ohm_m2": 27.8, "lowest_plasma_frequency_eV": 1.74, "highest_plasma_frequency_eV": 2.3, "resistivity_times_mean_free_path_along_best_axis_1e-16_ohm_m2": 23.4, "resistivity_times_mean_free_path_along_worst_axis_1e-16_ohm_m2": 38.4}, "structure": {"cell": {"a": 7.031, "b": 9.979, "c": 6.753}, "sites": [["La", "4c", 0.0505, 0.25, 0.1065], ["La", "8d", 0.1859, 0.0579, 0.6871], ["Ni", "4c", 0.4242, 0.25, 0.9717], ["N", "4a", 0, 0, 0]], "relaxed_in": "r²SCAN", "starting_structure": "a guess, made by putting other elements into another crystal's structure, and relaxing or resizing it with learned potentials"}, "ground_state": {"method": "r²SCAN", "program": "dft", "energy_above_hull_meV_per_atom": 1, "magnetic_order": "none"}, "notes_on_the_results": {"notes": ["The plasma frequency is 2.30 eV along a, 2.25 along b and 1.74 along c, with a root mean square of 2.11. On their own k-mesh, these sums have 0.72 states per eV and atom at the Fermi level.", "The resistivity times λ is 23.4 × 10⁻¹⁶ Ω m² along a, 25.5 along b and 38.4 along c, with a harmonic mean of 27.8."]}, "run_times": {"this_property": ["r²SCAN single point with band energies, 10 runs (20 atoms, 96 k-points): from 18 s (bands at 36 k-points) to 2.9 min (bands at 320 k-points) on 16 vCPUs (AMD EPYC), summing to 13 min.", "BoltzTraP2, band interpolation and Boltzmann transport, 5 runs (20 atoms, 10 bands): from 3 s (36 irreducible k-points) to 10 s (1,330 irreducible k-points) on 4 vCPUs (AMD EPYC), summing to 24 s.", "Together these used 3.4 vCPU-hours."]}}